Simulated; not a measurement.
{"property": "segregation of a dopant, solute or vacancy to a planar fault", "host": "TaSi2", "host_structure": "C40", "fault": "stacking fault on (0 0 0 1), with a shift of 1/6[2 -1 -1 0]", "guest": "F on a site of Si", "series": ["Guests on sites of Si at the stacking fault on (0 0 0 1), with a shift of 1/6[2 -1 -1 0] in C40 TaSi2"], "definition": "A segregation energy is that of the cell with the guest at a site, less that with it at the reference, 12.1 Å from the fault's middle. A negative one means that the fault binds the guest.", "method": "r²SCAN in our DFT code, with plane waves and PAW, in a fixed periodic cell of 144 sites, in which the faults lie 26 Å apart and the guest 9.6 Å from its images. The learned potential PET-MAD, which knows no charge, relaxed 15 starts, with the guest or its neighbours pushed off each site. r²SCAN relaxed every atom, from each ideal site and from a form off it, keeping each start's symmetry. The plane waves faded out smoothly about a cutoff of 570 eV, with Gaussian smearing of 0.2 eV, and energies are taken to zero width. It was relaxed on 3×3×1 k-points, and its energy is on 8×8×2. Our DFT code's search for lower electronic states ran on each final structure, on the coarser mesh, and included magnetic ones. PBEsol and RPBE repeated the main sites as single points on r²SCAN's structures, at 510 and 510 eV. The structures were scaled by 0.998 for PBEsol and 1.011 for RPBE, which brings the pure host to that functional's own volume. As one of a random few per cent, r²SCAN's single points were repeated in VASP 6.6.1, at 520 eV and from our DFT code's moments, on the coarser mesh and with our DFT code's change to the finer one added. There is no spin–orbit coupling, and no vibration or temperature. Neighbours are listed out to 3.11 Å, or to 1.22 times the nearest one's distance if that is more.", "known_errors": "These segregation energies haven't been checked against measurements. Wider or longer cells, or denser k-meshes, moved the energies of ten substitutional solutes in nonmagnetic elemental metals by 0.005 eV (5%) on average, and at most by 0.02. Larger cells weren't tried in compounds. A search with three times the starts and no symmetry changed one of 13 cases drawn at random, none of them an interstitial, by over 0.01 eV. That was Ni in TiN, by 0.06, which can leave its site in several directions. A metal's expansion is an estimate, corrected by the finer mesh's stress and a guessed stiffness, and can differ by 0.05 Å from its relaxed structure's.", "doubts": ["Some of these results are doubtful; see the notes after them."], "segregation_energy_on_the_site_nearest_the_fault's_middle_eV": {"r2SCAN": -0.447, "PBEsol": -0.378, "RPBE": -0.392, "r2SCAN in VASP": -0.447}, "agreement": "The methods agree on the sign. They span 0.069, or 17% of their mean size.", "sites": [{"height_ang": -1.11, "segregation_energy_eV": {"r2SCAN": -0.447, "PBEsol": -0.378, "RPBE": -0.392, "r2SCAN in VASP": -0.447}, "r2SCAN": {"without_the_guest": {"neighbours_ang": "2 Si at 2.553, 1 Si at 2.600, 1 Ta at 2.623, 1 Ta at 2.635, 1 Ta at 2.698, 1 Ta at 2.718, 1 Si at 2.848, 1 Ta at 2.861, 1 Si at 2.885", "bader_charge_e": -0.46}, "neighbours_ang": "1 Ta at 2.180, 1 Ta at 2.194, 1 Si at 2.582, 1 Si at 2.666, 1 Si at 2.707, 1 Si at 2.726, 1 Si at 2.892", "move_off_the_site_ang": 0.57, "bader_charge_e": -0.8, "segregation_on_the_coarser_mesh_eV": -0.445}}, {"height_ang": 1.13, "segregation_energy_eV": {"r2SCAN": -0.419, "PBEsol": -0.369, "RPBE": -0.364, "r2SCAN in VASP": -0.419}, "r2SCAN": {"without_the_guest": {"neighbours_ang": "2 Si at 2.601, 1 Ta at 2.662, 1 Ta at 2.677, 1 Si at 2.707, 2 Ta at 2.745, 2 Si at 2.784, 1 Ta at 2.783", "bader_charge_e": -0.48}, "neighbours_ang": "1 Ta at 2.197, 1 Ta at 2.206, 1 Si at 2.648, 1 Si at 2.671, 1 Si at 2.692, 1 Si at 2.855, 1 Ta at 2.867, 1 Si at 3.019, 1 Ta at 3.094", "move_off_the_site_ang": 0.6, "bader_charge_e": -0.8, "segregation_on_the_coarser_mesh_eV": -0.357}}, {"height_ang": -3.31, "segregation_energy_eV": {"r2SCAN": -0.248}, "r2SCAN": {"without_the_guest": {"neighbours_ang": "1 Si at 2.538, 1 Si at 2.553, 1 Si at 2.574, 1 Ta at 2.582, 1 Ta at 2.606, 2 Ta at 2.713, 1 Ta at 2.849, 1 Si at 2.850, 1 Si at 2.858", "bader_charge_e": -0.48}, "neighbours_ang": "1 Si at 1.835, 1 Ta at 2.276, 1 Ta at 2.385, 1 Si at 2.604, 1 Si at 2.752, 1 Si at 2.799, 1 Si at 2.810", "move_off_the_site_ang": 0.97, "bader_charge_e": -0.92, "segregation_on_the_coarser_mesh_eV": -0.269}}, {"height_ang": -12.06, "segregation_energy_eV": {"r2SCAN": -0.017}, "r2SCAN": {"without_the_guest": {"neighbours_ang": "2 Si at 2.549, 2 Ta at 2.604, 1 Si at 2.622, 2 Ta at 2.724, 1 Ta at 2.825, 2 Si at 2.828", "bader_charge_e": -0.47}, "neighbours_ang": "1 Ta at 2.136, 1 Ta at 2.171, 1 Si at 2.595, 1 Si at 2.653, 1 Si at 2.662, 1 Si at 2.835, 1 Ta at 2.903, 1 Si at 2.994, 1 Ta at 3.083", "move_off_the_site_ang": 0.72, "bader_charge_e": -0.8, "segregation_on_the_coarser_mesh_eV": -0.016}}, {"height_ang": 12.11, "role": "the reference", "stands_at_eV": 0.0, "r2SCAN": {"without_the_guest": {"neighbours_ang": "2 Si at 2.550, 2 Ta at 2.604, 1 Si at 2.623, 2 Ta at 2.724, 1 Ta at 2.825, 2 Si at 2.827", "bader_charge_e": -0.47}, "neighbours_ang": "1 Ta at 2.176, 1 Ta at 2.199, 1 Si at 2.591, 1 Si at 2.657, 1 Si at 2.667, 1 Si at 2.717, 1 Si at 2.826, 1 Ta at 3.074", "move_off_the_site_ang": 0.56, "bader_charge_e": -0.8}}], "change_in_the_fault's_energy_for_each_percent_of_those_sites_mJ_per_m2": {"about": "It's an estimate for dilute guests spread at random, with no segregation. One part sums the energies on the 3 atomic planes of Si nearest the fault, and is uncertain by about 0.8, from the reference alone. The other is from the fault's own stress, as each per cent changes the lattice by +0.035%, taken as alike along all axes.", "r2SCAN": -16.2, "its_parts": {"from_the_sites": -18.1, "from_the_lattice": 1.8}}, "relaxation_volume_at_the_reference_from_the_cell's_pressure_r2SCAN_ang3": 2.3, "clean_fault_r2SCAN": {"energy_mJ_per_m2": 368, "expansion_along_the_normal_ang": 0.12, "volume_for_each_site_ang3": 14.46}, "perfect_crystal_r2SCAN": {"space_group": "P6_222 (180)", "unstrained_cell_to_which_the_indices_refer": {"a_ang": 4.776, "b_ang": 4.776, "c_ang": 6.558, "alpha": 90.0, "beta": 90.0, "gamma": 120.0}, "bulk_modulus_at_fixed_shape_and_sites_GPa": 196}, "structures_r2SCAN": {"about": "The atoms are those nearest the guest, in Å from it, with z along the fault's normal.", "cell_ang": [[9.552, 0.0, 0.0], [-4.776, 8.273, 0.0], [-1.194, 2.068, 26.35]], "at_a_height_of_-1.11_ang": ["F 0.000 0.000 0.000", "Ta 1.872 -1.105 0.169", "Ta 0.706 0.873 -1.885", "Si -0.500 -2.522 0.240", "Si 1.940 1.812 0.251", "Si 0.721 -0.406 2.577", "Si -1.763 -0.412 -2.038", "Si 0.727 -1.981 -1.978", "Ta -0.477 3.086 0.200", "Ta -2.927 -1.155 0.174", "Ta -1.699 0.941 2.544", "Si -2.773 1.651 0.247", "Si -1.663 2.176 -1.913", "Si 0.663 2.234 2.436", "Si -1.649 -1.774 2.396", "Si 3.101 -0.373 -1.957", "Ta 3.088 0.942 2.460", "Ta 0.708 -3.174 2.447", "Ta -1.680 -3.197 -1.955", "Si 3.094 2.210 -1.965", "Si 4.279 0.139 0.253", "Si 0.717 3.779 -1.965", "Ta -0.487 -1.170 -4.149", "Si 3.100 -1.830 2.463", "Si -0.516 1.567 -4.120", "Si 1.892 -4.022 0.252", "Si 1.944 0.255 -4.118", "Ta -4.082 0.920 -1.949"], "at_the_reference": ["F 0.000 0.000 0.000", "Ta 1.048 0.179 -1.899", "Ta -0.091 2.186 0.214", "Si 2.452 0.805 0.228", "Si -0.149 0.845 2.514", "Si -2.519 0.849 0.215", "Si -1.353 -1.202 -2.027", "Si -1.337 1.509 -1.980", "Ta 2.371 -1.943 0.224", "Ta -0.105 -1.908 2.460", "Ta -2.516 -1.933 0.206", "Si -0.049 -3.198 0.217", "Si 2.268 -0.503 2.385", "Si -2.365 -0.480 2.340", "Si 1.064 -2.611 -1.937", "Si 1.083 2.988 -1.956", "Ta 2.285 2.221 2.412", "Ta -2.481 2.231 2.413", "Si 3.477 -1.148 -1.974", "Ta -3.703 0.163 -1.979", "Si -0.154 0.808 -4.145", "Si 3.480 1.480 -1.977", "Si 2.233 3.638 0.228", "Si -0.042 3.635 2.397", "Si -2.553 3.648 0.228", "Ta -0.110 -1.917 -4.175", "Ta -1.305 -3.972 -1.968", "Si 2.238 -3.320 2.418", "Si 4.645 -0.501 0.227"]}, "notes_on_the_results": {"doubts": ["The guest lies 0.56 Å off its site at the reference, and not every direction was tried at each site. "]}, "run_times": ["r²SCAN relaxation of the perfect crystal, in our DFT code (9 atoms): 55 s on 8 vCPUs (AMD EPYC).", "a search of a boundary's structures on the learned potential PET-MAD (36 atoms): 29 s on 16 vCPUs (AMD EPYC).", "r²SCAN relaxation of a fault, with single points of it and of the perfect crystal, in our DFT code (36 atoms): 494 s on 16 vCPUs (AMD EPYC).", "a search of a guest's sites and forms on the learned potential PET-MAD (144 atoms): 79 s on 16 vCPUs (AMD EPYC).", "r²SCAN runs of the wide cell without a guest, in our DFT code (144 atoms): 415 s on 32 vCPUs (AMD EPYC 9755).", "r²SCAN runs of the wide cell without a guest, in our DFT code (144 atoms): 1,024 s on 16 vCPUs (Intel Xeon).", "r²SCAN relaxation and single point of a guest at one site, in our DFT code, 10 runs (144 atoms): 69 to 80 s each on one H100.", "PBEsol search for the perfect crystal's volume, in our DFT code (9 atoms): 19 s on 8 vCPUs (AMD EPYC).", "PBEsol single points on r²SCAN's structures, in our DFT code, 3 runs (144 atoms): 37 to 38 s each on one H100.", "RPBE search for the perfect crystal's volume, in our DFT code (9 atoms): 19 s on 8 vCPUs (AMD EPYC).", "RPBE single points on r²SCAN's structures, in our DFT code, 3 runs (144 atoms): 33 to 37 s each on one H100."]}